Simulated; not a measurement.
{"series": "Adsorption of SiHx on α-cristobalite SiO₂(101) with 2.4 OSiMe₃ and 2.4 OH per nm²", "what_changes": "the number of H", "about": "These values are gathered from the members' own records, and the series may have further members that aren't given here. A pair of members is compared in the methods that have both. The methods disagree on it if two put it in opposite orders, each by more than any stated margin, and it's otherwise too close to tell if one is within that margin. Signs are counted likewise. A percentage is null where the mean size is within the margin. Agreement between methods doesn't show that they're right.", "quantities": [{"quantity": "adsorption energy, in eV", "methods_and_checks": ["Plane-wave PAW DFT, with one adsorbate in a periodic slab's cell. A learned potential proposed the poses, r²SCAN+rVV10 relaxed the best, and the other functionals took its lowest structure, which they relaxed again on metals and left as it was elsewhere, so another form may be lower in them. Each value is for the lowest structure found in which the adsorbate stays whole, counted from the clean slab and the free adsorbate, and is negative for binding. A member that reacted in every start, or in effect in its lowest structure, is missing. Reactions weren't searched for and no barrier was calculated, so a member with no remark on a lower product may be only metastable too. Members can also differ in their cell, as each one's coverage shows, and unlike surfaces in their slab's thickness and in how fully they're ended."], "members": [{"member": "SiH2", "note": "0.6 per nm²; Si bonded to the surface's O at 2.00 Å, reaching below the outermost atoms; the search also met a lower product of a reaction, at -2.73 eV in r²SCAN+rVV10; its class is unchecked against measurements; its own record has a doubt", "r²SCAN+rVV10": -1.14, "rev-vdW-DF2": -1.01, "RPBE-D3": -0.83, "HSE06-D3": -1.21, "ωB97M-V": -1.05}, {"member": "SiH3", "note": "0.6 per nm²; no bond to the surface, reaching below the outermost atoms; the search also met a lower product of a reaction, at -0.23 eV in r²SCAN+rVV10; its class is unchecked against measurements; its own record has a doubt", "r²SCAN+rVV10": -0.18, "rev-vdW-DF2": -0.16, "RPBE-D3": -0.16, "HSE06-D3": -0.26, "ωB97M-V": -0.23}, {"member": "SiH4", "note": "0.6 per nm²; no bond to the surface, reaching below the outermost atoms; its class is unchecked against measurements", "r²SCAN+rVV10": -0.28, "rev-vdW-DF2": -0.25, "RPBE-D3": -0.24, "HSE06-D3": -0.35, "ωB97M-V": -0.34}], "agreement": {"margin": 0.05, "all methods": {"on_each_member's_sign": {"agree": 3, "disagree": 0}, "on_each_pair's_order": {"agree": 3, "disagree": 0}}, "rev-vdW-DF2 against r²SCAN+rVV10": {"on_each_member's_sign": {"agree": 3, "disagree": 0}, "on_each_pair's_order": {"agree": 3, "disagree": 0}, "mean_difference": 0.06, "mean_absolute_difference_as_percent_of_the_mean_size": 11.2, "mean_absolute_difference_in_changes_between_members_as_percent_of_their_mean_size": 11.5}, "RPBE-D3 against r²SCAN+rVV10": {"on_each_member's_sign": {"agree": 3, "disagree": 0}, "on_each_pair's_order": {"agree": 3, "disagree": 0}, "mean_difference": 0.123, "mean_absolute_difference_as_percent_of_the_mean_size": 23.1, "mean_absolute_difference_in_changes_between_members_as_percent_of_their_mean_size": 30.2}, "HSE06-D3 against r²SCAN+rVV10": {"on_each_member's_sign": {"agree": 3, "disagree": 0}, "on_each_pair's_order": {"agree": 3, "disagree": 0}, "mean_difference": -0.0733, "mean_absolute_difference_as_percent_of_the_mean_size": 13.8, "mean_absolute_difference_in_changes_between_members_as_percent_of_their_mean_size": 1.0}, "ωB97M-V against r²SCAN+rVV10": {"on_each_member's_sign": {"agree": 3, "disagree": 0}, "on_each_pair's_order": {"agree": 3, "disagree": 0}, "mean_difference": -0.00667, "mean_absolute_difference_as_percent_of_the_mean_size": 12.5, "mean_absolute_difference_in_changes_between_members_as_percent_of_their_mean_size": 15.6}}}]}